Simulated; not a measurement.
{"material": "Pm-3m NbIr₃(110) on P-4m2 Si₃Ge(112) [diamond structure (110)]", "family": "metals on semiconductors and insulators", "design": {"substrate": "Si3Ge", "film": "NbIr3", "fit": 1}, "method": "One abrupt interface between two stoichiometric slabs in vacuum, at 0 K, with the film strained to the substrate. Indices are on the axes of each space group's standard setting. Each crystal was relaxed beforehand in r²SCAN+rVV10 in VASP. The learned potential PET-MAD ranked its faces and endings, and with D3 chose the arrangement, and but for magnetic metals and some other magnets set the film's thinning and inner displacements and each slab's far face, which DFT holds as they are. r²SCAN+rVV10 in our DFT code (PAW, 480 eV, dipole correction) relaxed up to 6 Å on each side of the interface, and the same atoms of each slab alone, for up to three pairs of endings. The values are those of the pair with the highest work of separation less the cost of its two cuts, which is the potential's less what the bare slabs gain in DFT. Band edges are those of the unstrained bulk crystals in HSE06, plus any spin–orbit shift from r²SCAN in VASP, lined up by the atoms' potentials in each slab's middle, and followed to the interface along any field there.", "check_against_measurements": {"summary": "The barriers were compared with published measurements on 249 pairs, whatever face was measured and with a pair's two barriers related by its measured gap, and were 0.45 eV off for electrons and 0.53 for holes (root mean square), with the largest misses on wide gaps. Their differences between two substrates under one metal beat predicting none, though for electrons only narrowly without the gaps of over 5 eV, but those between two metals on one substrate didn't: they were 0.44 eV off against 0.38, though 70% of those measured at 0.2 eV or more had the right sign. The works were compared with those of 62 pairs, mostly from liquid drops on ceramics or glass and then raised by 28% (the median by which the solid metals' calculated surface energies exceed their liquids' measured surface tensions), and were 0.76 J/m² too high on average, most of all on nitrides, SiC and diamond, and their differences were worse than predicting none (1.04 against 0.54 J/m²). The dipole is unchecked. Where two metals' barriers were calculated to differ by 0.65 eV or more, the measured difference was typically a third of that, so a ranking of metals is the calculation's, and may not hold in real contacts. The 25 electron barriers that were calculated at 0.6 eV or less, with 1.5 eV or more for holes, were 0.5 eV too low on average. About a fifth of the library was added after this comparison: most of its magnets, ordered alloys and semimetals, every crystal of over 24 atoms, and those with Pr, Nd or a noble gas. Eleven electron barriers with those metals, seven of them Cr's, were then 0.77 eV off, or 0.43 without Cr on BN, which was 2.2 eV too low. Three more were stopped unfinished.", "properties": {"electron barrier": {"bar": "missed, with an error in a change of substrate of 0.63 eV, against a bar of 0.40 and 1.31 for predicting no change", "least_change_taken_as_resolved": "0.65 eV"}, "hole barrier": {"bar": "missed, with an error in a change of substrate of 0.80 eV, against a bar of 0.40 and 1.71 for predicting no change", "least_change_taken_as_resolved": "0.8 eV"}}, "failed": {"a barrier's change between two metals on one substrate": "an error of 0.44 eV, against a bar of 0.40 and 0.38 for predicting no change", "work of separation": "an error in a change of 1.04 J/m², against a bar of 0.45 and 0.54 for predicting no change"}}, "known_limit": "Against measurements of liquid metals on crystals with a gap, this method's works of separation did worse than predicting no change. They are those of ideal, clean faces, and can be many times the measured ones, above all on diamond, SiC and nitrides.", "warnings": ["Si₃Ge is a small ordered cell, which stands for a crystal whose mixed atoms are usually disordered. Its gap and band edges may differ from a random one's by a few tenths of an eV.", "Nothing tests how far the two crystals would react in time, or whether this interface could be grown. Other faces, endings or oxygen contents can give very different values."], "caution": "Some of these results are doubtful; see the notes after them.", "substrate": {"formula": "Si3Ge", "space_group": "P-4m2", "lattice_lengths_A": [3.868, 3.868, 5.496], "face": "(112)", "cells_in_the_ending": 1, "outer_planes_before_relaxing": "Si₃Ge, Si₃Ge at 2.0 Å", "on_the_relaxed_bare_face": "each element's outermost atom lies at a depth of 0.0 Å for Ge and 0.3 Å for Si", "hse06_gap_eV": 0.82, "r2scan_rvv10_gap_without_spin_orbit_coupling_eV": 0.47, "spin_orbit_coupling_included": true, "bare_ionisation_energy_eV": 5.25, "bare_electron_affinity_eV": 4.42}, "film": {"formula": "NbIr3", "space_group": "Pm-3m", "lattice_lengths_A": [3.888, 3.888, 3.888], "face": "(110)", "cells_in_the_ending": 1, "outer_planes_before_relaxing": "Ir₂, NbIr at 1.4 Å, Ir₂ at 2.7 Å", "on_the_relaxed_bare_face": "each element's outermost atom lies at a depth of 0.0 Å for Ir and 1.2 Å for Nb", "note": "The lattice lengths are the unstrained crystal's, and the bare levels the strained film's.", "bare_work_function_eV": 4.62}, "fit": "2 cells of NbIr₃(110) on 1 of Si₃Ge(112), with [1-10] along [1-10], in 42.4 Å² and 92 atoms; the film is strained by −0.3% and −0.5% in the plane and +0.4% along its normal", "values": {"electron_barrier_eV": 0.68, "hole_barrier_eV": 0.14, "work_of_separation_J_per_m2": 4.77, "shortest_distance_across_A": 2.33, "interface_dipole_eV": -0.49}, "standard_errors": {"electron_barrier_eV": 0.2, "hole_barrier_eV": 0.2, "interface_dipole_eV": 0.2}, "definitions": {"electron_barrier_eV": "The substrate's conduction edge less the Fermi level.", "hole_barrier_eV": "The Fermi level less the substrate's valence edge.", "work_of_separation_J_per_m2": "The energy to part the interface into two relaxed slabs, with the film still strained.", "shortest_distance_across_A": "The shortest distance between an atom of the substrate and one of the film.", "interface_dipole_eV": "How far joining raises the film's levels against the substrate's, from where a common vacuum level puts them.", "standard_errors": "Rough allowances for tied endings, a field in a slab, charge in r²SCAN's bands or a semimetal's gap on the k-mesh. They aren't statistical, and leave out the method's own error."}, "search": ["the learned potential PET-MAD, with D3's dispersion, relaxed 32 placings of 2 pairs of endings, and has a work of separation of 4.80 J/m² for this one", "Si₃Ge ends, before relaxing and in one cell of its face, in Si₃Ge, Si₃Ge at 2.0 Å", "NbIr₃ ends, before relaxing and in one cell of its face, in Ir₂, NbIr at 1.4 Å, Ir₂ at 2.7 Å", "Si₃Ge's indices are on its ordered cell's axes, and its (112) is the (110) face of its parent diamond structure", "the far face of Si₃Ge, away from the interface, is capped with hydrogen, which the count of atoms includes"], "other_endings": ["in the same DFT with NbIr₃ ending in NbIr, Ir₂ at 1.4 Å, NbIr at 2.7 Å, which ranks 0.88 J/m² behind: electron barrier 0.54 eV, hole barrier 0.28 eV, dipole −1.04 eV and work of separation 3.88 J/m², with a bare work function of 3.93 eV for NbIr₃ and Ir–Si nearest across (its joined cell's furthest atom, of Si, moved 0.82 Å; less sure, for states deep in a bare slab's gap and the start of a reaction or of mixing)"], "bonding": "shortest distance across 2.33 Å (Ir–Si, the film's atom first); contacts within 1.17 times their covalent radii and 0.7 Å of both atoms' shortest: Ir–Si 21.2 per nm² at 2.33–2.71 Å, Ir–Ge 11.8 per nm² at 2.45–3.01 Å", "structure": {"cell_A": [[5.47, 0.0, 0.0], [0.0, 7.754, 0.0], [0.0, 0.0, 50.4]], "symbols": "Si Ge Si Si Si Ge Si Si Si Ge Si Si Si Ge Si Si Si Ge Si Si Si Ge Si Si Si Ge Si Si Si Ge Si Si Si Ge Si Si Si Ge Si Si Si Ge Si Si Si Ge Si Si H H H H Nb Ir Ir Ir Nb Ir Ir Ir Nb Ir Ir Ir Nb Ir Ir Ir Nb Ir Ir Ir Nb Ir Ir Ir Nb Ir Ir Ir Nb Ir Ir Ir Nb Ir Ir Ir Nb Ir Ir Ir", "substrate_atoms": 52, "positions_from_the_learned_potential_A": [[1.41, 3.8, 8.21], [2.72, 5.78, 8.23], [2.72, 1.87, 8.24], [1.35, 7.72, 8.24], [4.11, 1.85, 10.13], [0.01, 3.82, 10.14], [5.47, 7.69, 10.16], [4.1, 5.77, 10.16], [1.37, 7.66, 12.06], [2.73, 1.87, 12.08], [2.74, 5.75, 12.08], [1.37, 3.84, 12.1], [4.1, 5.72, 14.0], [0.0, 7.68, 14.02], [0.0, 3.8, 14.02], [4.1, 1.89, 14.04], [1.37, 3.79, 15.94], [2.74, 5.75, 15.96], [2.74, 1.88, 15.96], [1.37, 7.71, 15.98], [4.1, 1.86, 17.88], [0.0, 3.82, 17.89], [0.0, 7.7, 17.89], [4.1, 5.78, 17.91], [1.37, 7.69, 19.81], [2.74, 1.89, 19.83], [2.74, 5.77, 19.83], [1.37, 3.85, 19.85], [4.1, 5.76, 21.75], [0.0, 7.72, 21.77], [0.0, 3.84, 21.77], [4.1, 1.92, 21.79], [1.37, 3.83, 23.69], [2.74, 5.79, 23.71], [2.74, 1.91, 23.71], [1.37, 7.75, 23.73], [4.13, 1.87, 25.58], [5.45, 3.85, 25.66], [0.04, 7.72, 25.7], [4.12, 5.82, 25.64], [1.42, 7.7, 27.66], [2.73, 1.92, 27.48], [2.72, 5.76, 27.49], [1.34, 3.87, 27.64], [3.75, 5.06, 29.44], [0.54, 7.72, 29.94], [0.95, 3.85, 30.06], [3.77, 2.66, 29.46], [0.53, 3.8, 7.0], [3.62, 5.8, 6.98], [3.58, 1.84, 7.02], [0.48, 7.72, 7.03], [3.74, 7.72, 43.42], [1.01, 7.72, 43.4], [5.1, 1.91, 42.24], [2.38, 1.91, 42.24], [1.01, 7.72, 40.79], [3.74, 7.72, 40.81], [2.38, 1.91, 39.41], [5.11, 1.91, 39.41], [3.74, 7.73, 38.04], [1.01, 7.73, 38.04], [5.11, 1.91, 36.65], [2.38, 1.91, 36.66], [1.0, 7.73, 35.27], [3.75, 7.73, 35.26], [2.38, 1.9, 33.93], [5.1, 1.91, 33.9], [3.75, 7.73, 32.46], [1.03, 7.72, 32.56], [5.18, 1.93, 31.14], [2.36, 1.94, 31.19], [3.74, 3.85, 43.42], [1.01, 3.85, 43.4], [5.1, 5.78, 42.24], [2.38, 5.78, 42.24], [1.01, 3.85, 40.79], [3.74, 3.85, 40.81], [2.38, 5.78, 39.41], [5.11, 5.78, 39.41], [3.74, 3.85, 38.04], [1.01, 3.85, 38.04], [5.11, 5.79, 36.65], [2.38, 5.79, 36.66], [1.01, 3.85, 35.28], [3.75, 3.85, 35.26], [2.38, 5.79, 33.93], [5.11, 5.79, 33.9], [3.71, 3.85, 32.5], [0.99, 3.85, 32.58], [5.17, 5.76, 31.14], [2.35, 5.75, 31.19]], "relaxed_positions_A": [[1.41, 3.8, 8.21], [2.72, 5.78, 8.23], [2.72, 1.87, 8.24], [1.35, 7.72, 8.24], [4.11, 1.85, 10.13], [0.01, 3.82, 10.14], [5.47, 7.69, 10.16], [4.1, 5.77, 10.16], [1.37, 7.66, 12.06], [2.73, 1.87, 12.08], [2.74, 5.75, 12.08], [1.37, 3.84, 12.1], [4.1, 5.72, 14.0], [0.0, 7.68, 14.02], [0.0, 3.8, 14.02], [4.1, 1.89, 14.04], [1.37, 3.79, 15.94], [2.74, 5.75, 15.96], [2.74, 1.88, 15.96], [1.37, 7.71, 15.98], [4.1, 1.86, 17.88], [0.0, 3.82, 17.89], [0.0, 7.7, 17.89], [4.1, 5.78, 17.91], [1.37, 7.69, 19.81], [2.74, 1.89, 19.83], [2.74, 5.77, 19.83], [1.37, 3.85, 19.85], [4.1, 5.76, 21.75], [0.0, 7.72, 21.77], [0.0, 3.84, 21.77], [4.1, 1.92, 21.79], [1.37, 3.83, 23.69], [2.74, 5.79, 23.71], [2.74, 1.91, 23.71], [1.37, 7.75, 23.73], [4.12, 1.88, 25.6], [5.45, 3.84, 25.68], [0.02, 7.72, 25.68], [4.12, 5.81, 25.63], [1.37, 7.7, 27.63], [2.73, 1.9, 27.51], [2.73, 5.78, 27.5], [1.35, 3.87, 27.65], [3.78, 5.06, 29.45], [0.54, 7.72, 29.92], [0.88, 3.86, 30.05], [3.79, 2.67, 29.47], [0.53, 3.8, 7.0], [3.62, 5.8, 6.98], [3.58, 1.84, 7.02], [0.48, 7.72, 7.03], [3.78, 7.72, 43.45], [1.04, 7.73, 43.43], [5.14, 1.91, 42.28], [2.42, 1.91, 42.27], [1.04, 7.73, 40.82], [3.78, 7.73, 40.85], [2.41, 1.91, 39.44], [5.14, 1.91, 39.44], [3.78, 7.73, 38.07], [1.04, 7.73, 38.07], [5.15, 1.91, 36.69], [2.41, 1.91, 36.69], [1.03, 7.73, 35.27], [3.78, 7.73, 35.31], [2.42, 1.9, 33.96], [5.13, 1.91, 33.95], [3.76, 7.73, 32.49], [1.06, 7.73, 32.62], [5.21, 1.94, 31.16], [2.4, 1.94, 31.22], [3.78, 3.85, 43.45], [1.04, 3.85, 43.43], [5.14, 5.79, 42.28], [2.42, 5.79, 42.27], [1.04, 3.85, 40.82], [3.78, 3.85, 40.85], [2.41, 5.79, 39.44], [5.14, 5.79, 39.44], [3.78, 3.85, 38.07], [1.04, 3.85, 38.07], [5.15, 5.79, 36.69], [2.41, 5.79, 36.69], [1.04, 3.85, 35.28], [3.77, 3.85, 35.32], [2.42, 5.79, 33.96], [5.13, 5.79, 33.95], [3.74, 3.85, 32.56], [1.04, 3.85, 32.6], [5.2, 5.76, 31.17], [2.39, 5.77, 31.22]], "largest_force_eV_per_A": 0.024}, "notes_on_the_results": {"warnings": ["Alone, the slab of Si₃Ge has states deep in its gap, as a face that isn't fully reconstructed does. Its bare levels, the dipole and the work may therefore be far from a real surface's, and so may the line-up where the crystals hardly bond.", "The Fermi level has reached r²SCAN's own valence band, whose carriers hold it back, so the barriers are less sure. The edges are read just behind the relaxed atoms.", "The crystals have begun to react or mix, and the values include that. These atoms have lost at least half of their shortest bonds to their own crystal, and are bonded to the other: 1 Ge of Si₃Ge (from Si to Ir)."]}, "run_times": ["structure search with the learned potential PET-MAD and D3 (92 atoms): 342 s on 16 vCPUs (AMD EPYC).", "r²SCAN+rVV10 potentials and edges of a bulk crystal in our DFT code (4 atoms): 4 s on 16 vCPUs (AMD EPYC).", "HSE06 band edges of a bulk crystal in our DFT code (4 atoms): 7 s on 16 vCPUs (AMD EPYC).", "r²SCAN+rVV10 relaxation of a slab in our DFT code, 5 runs (40 to 92 atoms): 65 to 245 s each on 16 vCPUs (AMD EPYC, Intel Xeon).", "r²SCAN+rVV10 single point of a slab in our DFT code, 5 runs (40 to 92 atoms): 29 to 262 s each on 16 vCPUs (AMD EPYC, Intel Xeon)."]}